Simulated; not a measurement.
{"series": "Local modes of N_O–Ta_Hf(+2) across hosts", "what_changes": "the host", "about": "These values are gathered from the members' own records, and the series may have further members that aren't given here. A pair of members is compared in the methods that have both. The methods disagree on it if two put it in opposite orders, each by more than any stated margin, and it's otherwise too close to tell if one is within that margin. Signs are counted likewise. A percentage is null where the mean size is within the margin. Agreement between methods doesn't show that they're right.", "quantities": [{"quantity": "the harmonic wavenumber of the highest local vibrational mode of the defect's light atoms and their neighbours, in cm⁻¹", "methods_and_checks": ["Plane-wave PAW DFT in VASP, by finite displacements, in cells of 64 to 224 sites. Each method relaxes the defect itself, on one fixed lattice. A mode counts as local only outside the host's phonon bands, so a defect with none may still vibrate faster than one whose mode lies in a gap between them. Another method's value is for the mode that is highest in r²SCAN, though it may not be that method's own highest. It's r²SCAN's value times their ratio, which may be from a smaller cell or fewer k-points. A small v is a vacancy. For modes of heavier atoms, r²SCAN passed a check against 45 measured lines in semiconductors, with none in an oxide. It found no mode for one. Its harmonic values of the rest were 2.0% off on average and 9% at worst, and its changes between defects in one host were 8% off, with the right sign in 269 of the 270 that were over 3%. HSE06 was about 2% off, and PBEsol and RPBE 3 to 4% too low."], "members": [{"member": "Hf₀.₅Zr₀.₅O₂ in hafnia's polar orthorhombic form, with Hf and Zr in alternate (001) planes", "note": "In r²SCAN it lies 4% above the host's phonon bands, but so near them that the longest longitudinal optical waves, which the cell lacks, may reach it. The light atom with the largest share is N (44%), which is nearest to O at 1.54 Å and Ta at 2.12 Å.", "r²SCAN": 814.0, "HSE06": 869.0, "PBEsol": 819.0, "RPBE": 795.0}, {"member": "polar orthorhombic HfO₂", "note": "In r²SCAN it lies 3% above the host's phonon bands, but so near them that the longest longitudinal optical waves, which the cell lacks, may reach it. The light atom with the largest share is N (42%), which is nearest to O at 1.55 Å and Ta at 2.12 Å.", "r²SCAN": 814.0, "HSE06": 866.0, "PBEsol": 817.0, "RPBE": 797.0}], "agreement": {"margin": 10.0, "all methods": {"on_each_member's_sign": {"agree": 2, "disagree": 0}, "on_each_pair's_order": {"agree": 0, "disagree": 0, "too_close_to_tell": 1}}, "HSE06 against r²SCAN": {"on_each_member's_sign": {"agree": 2, "disagree": 0}, "on_each_pair's_order": {"agree": 0, "disagree": 0, "too_close_to_tell": 1}, "mean_difference": 53.5, "mean_absolute_difference_as_percent_of_the_mean_size": 6.6, "mean_absolute_difference_in_changes_between_members_as_percent_of_their_mean_size": null}, "PBEsol against r²SCAN": {"on_each_member's_sign": {"agree": 2, "disagree": 0}, "on_each_pair's_order": {"agree": 0, "disagree": 0, "too_close_to_tell": 1}, "mean_difference": 4.0, "mean_absolute_difference_as_percent_of_the_mean_size": 0.5, "mean_absolute_difference_in_changes_between_members_as_percent_of_their_mean_size": null}, "RPBE against r²SCAN": {"on_each_member's_sign": {"agree": 2, "disagree": 0}, "on_each_pair's_order": {"agree": 0, "disagree": 0, "too_close_to_tell": 1}, "mean_difference": -18.0, "mean_absolute_difference_as_percent_of_the_mean_size": 2.2, "mean_absolute_difference_in_changes_between_members_as_percent_of_their_mean_size": null}}}]}